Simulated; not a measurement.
{"material": "P6/mmm TaB₂(0001) on P4/nmm SnO(001)", "family": "metals on semiconductors and insulators", "design": {"substrate": "SnO", "film": "TaB2", "fit": 1}, "method": "One abrupt interface between two stoichiometric slabs in vacuum, at 0 K, with the film strained to the substrate. Indices are on the axes of each space group's standard setting. Each crystal was relaxed beforehand in r²SCAN+rVV10 in VASP. The learned potential PET-MAD ranked its faces and endings, and with D3 chose the arrangement, and but for magnetic metals and some other magnets set the film's thinning and inner displacements and each slab's far face, which DFT holds as they are. r²SCAN+rVV10 in our DFT code (PAW, 480 eV, dipole correction) relaxed up to 6 Å on each side of the interface, and the same atoms of each slab alone, for up to three pairs of endings. The values are those of the pair with the highest work of separation less the cost of its two cuts, which is the potential's less what the bare slabs gain in DFT. Band edges are those of the unstrained bulk crystals in HSE06, plus any spin–orbit shift from r²SCAN in VASP, lined up by the atoms' potentials in each slab's middle, and followed to the interface along any field there.", "check_against_measurements": {"summary": "The barriers were compared with published measurements on 249 pairs, whatever face was measured and with a pair's two barriers related by its measured gap, and were 0.45 eV off for electrons and 0.53 for holes (root mean square), with the largest misses on wide gaps. Their differences between two substrates under one metal beat predicting none, though for electrons only narrowly without the gaps of over 5 eV, but those between two metals on one substrate didn't: they were 0.44 eV off against 0.38, though 70% of those measured at 0.2 eV or more had the right sign. The works were compared with those of 62 pairs, mostly from liquid drops on ceramics or glass and then raised by 28% (the median by which the solid metals' calculated surface energies exceed their liquids' measured surface tensions), and were 0.76 J/m² too high on average, most of all on nitrides, SiC and diamond, and their differences were worse than predicting none (1.04 against 0.54 J/m²). The dipole is unchecked. Where two metals' barriers were calculated to differ by 0.65 eV or more, the measured difference was typically a third of that, so a ranking of metals is the calculation's, and may not hold in real contacts. The 25 electron barriers that were calculated at 0.6 eV or less, with 1.5 eV or more for holes, were 0.5 eV too low on average. About a fifth of the library was added after this comparison: most of its magnets, ordered alloys and semimetals, every crystal of over 24 atoms, and those with Pr, Nd or a noble gas. Eleven electron barriers with those metals, seven of them Cr's, were then 0.77 eV off, or 0.43 without Cr on BN, which was 2.2 eV too low. Three more were stopped unfinished.", "properties": {"electron barrier": {"bar": "missed, with an error in a change of substrate of 0.63 eV, against a bar of 0.40 and 1.31 for predicting no change", "least_change_taken_as_resolved": "0.65 eV"}, "hole barrier": {"bar": "missed, with an error in a change of substrate of 0.80 eV, against a bar of 0.40 and 1.71 for predicting no change", "least_change_taken_as_resolved": "0.8 eV"}}, "failed": {"a barrier's change between two metals on one substrate": "an error of 0.44 eV, against a bar of 0.40 and 0.38 for predicting no change", "work of separation": "an error in a change of 1.04 J/m², against a bar of 0.45 and 0.54 for predicting no change"}}, "known_limit": "Against measurements of liquid metals on crystals with a gap, this method's works of separation did worse than predicting no change. They are those of ideal, clean faces, and can be many times the measured ones, above all on diamond, SiC and nitrides.", "warnings": ["Nothing tests how far the two crystals would react in time, or whether this interface could be grown. Other faces, endings or oxygen contents can give very different values."], "caution": "Some of these results are doubtful; see the notes after them.", "substrate": {"formula": "SnO", "space_group": "P4/nmm", "lattice_lengths_A": [3.797, 3.797, 4.771], "face": "(001)", "cells_in_the_ending": 1, "outer_planes_before_relaxing": "Sn, O₂ at 1.2 Å, Sn at 2.3 Å", "on_the_relaxed_bare_face": "each element's outermost atom lies at a depth of 0.0 Å for Sn and 1.2 Å for O", "hse06_gap_eV": 0.24, "r2scan_rvv10_gap_without_spin_orbit_coupling_eV": -0.01, "spin_orbit_coupling_included": true, "bare_ionisation_energy_eV": 4.37, "bare_electron_affinity_eV": 4.13}, "film": {"formula": "TaB2", "space_group": "P6/mmm", "lattice_lengths_A": [3.082, 3.082, 3.31], "face": "(0001)", "cells_in_the_ending": 1, "outer_planes_before_relaxing": "Ta, B₂ at 1.7 Å", "on_the_relaxed_bare_face": "each element's outermost atom lies at a depth of 0.0 Å for Ta and 1.5 Å for B", "note": "The lattice lengths are the unstrained crystal's, and the bare levels the strained film's.", "bare_work_function_eV": 4.89}, "fit": "5 cells of TaB₂(0001) on 3 of SnO(001), with [1-100] along [110], in 43.3 Å² and 120 atoms; the film is strained by +4.5% and +0.6% in the plane and −1.6% along its normal", "values": {"electron_barrier_eV": -0.08, "hole_barrier_eV": 0.32, "work_of_separation_J_per_m2": 1.79, "shortest_distance_across_A": 2.72, "interface_dipole_eV": 0.84}, "standard_errors": {"electron_barrier_eV": 0.2, "hole_barrier_eV": 0.2, "interface_dipole_eV": 0.2}, "definitions": {"electron_barrier_eV": "The substrate's conduction edge less the Fermi level.", "hole_barrier_eV": "The Fermi level less the substrate's valence edge.", "work_of_separation_J_per_m2": "The energy to part the interface into two relaxed slabs, with the film still strained.", "shortest_distance_across_A": "The shortest distance between an atom of the substrate and one of the film.", "interface_dipole_eV": "How far joining raises the film's levels against the substrate's, from where a common vacuum level puts them.", "standard_errors": "Rough allowances for tied endings, a field in a slab, charge in r²SCAN's bands or a semimetal's gap on the k-mesh. They aren't statistical, and leave out the method's own error."}, "search": ["the learned potential PET-MAD, with D3's dispersion, relaxed 32 placings of 2 pairs of endings, and has a work of separation of 1.80 J/m² for this one", "SnO ends, before relaxing and in one cell of its face, in Sn, O₂ at 1.2 Å, Sn at 2.3 Å", "TaB₂ ends, before relaxing and in one cell of its face, in Ta, B₂ at 1.7 Å"], "other_endings": ["in the same DFT with TaB₂ ending in B₂, Ta at 1.7 Å, which ranks 1.08 J/m² behind: electron barrier −0.34 eV, hole barrier 0.59 eV, dipole +2.49 eV and work of separation 0.69 J/m², with a bare work function of 6.27 eV for TaB₂ and B–Sn nearest across (its joined cell's furthest atom, of Sn, moved 0.19 Å; less sure, for charge in r²SCAN's own bands and a negative barrier)"], "bonding": "shortest distance across 2.72 Å (Ta–Sn, the film's atom first); contacts within 1.17 times their covalent radii and 0.7 Å of both atoms' shortest: Ta–Sn 9.2 per nm² at 2.72–3.04 Å", "structure": {"cell_A": [[3.797, 3.797, 0.0], [-7.594, 3.797, 0.0], [0.0, 0.0, 50.4]], "symbols": "Sn O O Sn Sn O O Sn Sn O O Sn Sn O O Sn Sn O O Sn Sn O O Sn Sn O O Sn Sn O O Sn Sn O O Sn Sn O O Sn Sn O O Sn Sn O O Sn Sn O O Sn Sn O O Sn Sn O O Sn B B Ta B B Ta B B Ta B B Ta B B Ta B B Ta B B Ta B B Ta B B Ta B B Ta B B Ta B B Ta B B Ta B B Ta B B Ta B B Ta B B Ta B B Ta B B Ta B B Ta", "substrate_atoms": 60, "positions_from_the_learned_potential_A": [[-3.8, 5.7, 7.47], [-3.8, 3.8, 8.63], [-1.9, 5.7, 8.63], [-1.9, 3.8, 9.78], [-3.8, 5.7, 12.38], [-3.8, 3.8, 13.53], [-1.9, 5.7, 13.53], [-1.9, 3.8, 14.68], [-3.8, 5.7, 17.15], [-3.8, 3.8, 18.3], [-1.9, 5.7, 18.3], [-1.9, 3.8, 19.45], [-3.8, 5.7, 21.92], [-3.8, 3.8, 23.07], [-1.9, 5.7, 23.07], [-1.9, 3.8, 24.22], [-3.75, 5.65, 26.83], [-3.78, 3.79, 28.06], [-1.89, 5.69, 28.06], [-1.9, 3.79, 29.33], [-0.0, 1.9, 7.47], [-0.01, 0.0, 8.63], [1.89, 1.9, 8.63], [-5.7, 3.8, 9.78], [-0.0, 1.9, 12.38], [0.0, 0.0, 13.53], [1.9, 1.9, 13.53], [-5.7, 3.8, 14.68], [-0.0, 1.9, 17.15], [0.0, 0.0, 18.3], [1.9, 1.9, 18.3], [-5.7, 3.8, 19.45], [-0.0, 1.9, 21.92], [0.0, 0.0, 23.07], [1.9, 1.9, 23.07], [-5.7, 3.8, 24.22], [-0.04, 1.94, 26.82], [-3.79, 7.59, 27.88], [-5.69, 5.69, 27.88], [-5.72, 3.83, 29.06], [-3.8, 1.9, 7.47], [-0.01, 3.8, 8.63], [-1.9, 1.9, 8.63], [1.89, 3.8, 9.78], [-3.8, 1.9, 12.38], [-0.0, 3.8, 13.53], [-1.9, 1.9, 13.53], [1.9, 3.8, 14.68], [-3.8, 1.9, 17.15], [-0.0, 3.8, 18.3], [-1.9, 1.9, 18.3], [1.9, 3.8, 19.45], [-3.8, 1.9, 21.92], [-0.0, 3.8, 23.07], [-1.9, 1.9, 23.07], [1.9, 3.8, 24.22], [0.0, 5.69, 26.91], [-0.0, 3.8, 28.05], [-1.9, 1.9, 28.05], [1.93, 3.76, 29.05], [-1.75, 6.2, 42.93], [-3.53, 6.7, 42.93], [-3.02, 4.93, 41.33], [-1.76, 6.2, 39.73], [-3.53, 6.7, 39.73], [-3.02, 4.93, 38.12], [-1.76, 6.2, 36.49], [-3.53, 6.7, 36.49], [-3.02, 4.93, 34.86], [-1.75, 6.2, 33.24], [-3.54, 6.71, 33.25], [-3.02, 4.93, 31.73], [-0.23, 0.88, 42.93], [-2.01, 1.38, 42.93], [2.29, 3.41, 41.33], [-0.24, 0.88, 39.73], [-2.01, 1.39, 39.73], [2.29, 3.41, 38.12], [-0.24, 0.88, 36.49], [-2.01, 1.39, 36.49], [2.29, 3.42, 34.87], [-0.23, 0.88, 33.25], [-2.02, 1.39, 33.24], [2.28, 3.42, 31.72], [-4.79, 5.44, 42.93], [1.02, 2.14, 42.93], [-6.06, 4.17, 41.33], [-4.79, 5.44, 39.73], [1.03, 2.15, 39.73], [-6.06, 4.17, 38.12], [-4.79, 5.44, 36.49], [1.03, 2.15, 36.49], [-6.06, 4.17, 34.87], [-4.8, 5.44, 33.25], [1.03, 2.14, 33.24], [-6.05, 4.16, 31.72], [-2.51, 3.16, 42.93], [-4.29, 3.66, 42.93], [0.01, 5.69, 41.33], [-2.51, 3.16, 39.73], [-4.29, 3.66, 39.73], [-3.78, 1.89, 38.12], [-2.52, 3.16, 36.49], [-4.29, 3.66, 36.49], [-3.78, 1.89, 34.86], [-2.52, 3.16, 33.23], [-4.29, 3.66, 33.24], [-3.78, 1.89, 31.72], [0.53, 3.92, 42.93], [-1.25, 4.42, 42.93], [-0.74, 2.65, 41.33], [0.52, 3.92, 39.73], [-1.25, 4.42, 39.73], [-0.74, 2.65, 38.12], [0.52, 3.92, 36.49], [-1.25, 4.42, 36.49], [-0.75, 2.66, 34.86], [0.52, 3.93, 33.24], [-1.25, 4.42, 33.23], [-0.75, 2.66, 31.73]], "relaxed_positions_A": [[-3.8, 5.7, 7.47], [-3.8, 3.8, 8.63], [-1.9, 5.7, 8.63], [-1.9, 3.8, 9.78], [-3.8, 5.7, 12.38], [-3.8, 3.8, 13.53], [-1.9, 5.7, 13.53], [-1.9, 3.8, 14.68], [-3.8, 5.7, 17.15], [-3.8, 3.8, 18.3], [-1.9, 5.7, 18.3], [-1.9, 3.8, 19.45], [-3.8, 5.7, 21.92], [-3.8, 3.8, 23.07], [-1.9, 5.7, 23.07], [-1.9, 3.8, 24.22], [-3.77, 5.67, 26.73], [-3.79, 3.79, 27.97], [-1.89, 5.69, 27.97], [-1.9, 3.8, 29.15], [-0.0, 1.9, 7.47], [-0.01, 0.0, 8.63], [1.89, 1.9, 8.63], [-5.7, 3.8, 9.78], [0.0, 1.9, 12.38], [0.0, 0.0, 13.53], [1.9, 1.9, 13.53], [-5.7, 3.8, 14.68], [0.0, 1.9, 17.15], [0.0, 0.0, 18.3], [1.9, 1.9, 18.3], [-5.7, 3.8, 19.45], [0.0, 1.9, 21.92], [0.0, 0.0, 23.07], [1.9, 1.9, 23.07], [-5.7, 3.8, 24.22], [-0.03, 1.93, 26.74], [-3.8, 7.59, 27.78], [-5.69, 5.7, 27.78], [-5.74, 3.84, 29.02], [-3.8, 1.9, 7.47], [-0.01, 3.8, 8.63], [-1.9, 1.9, 8.63], [1.89, 3.8, 9.78], [-3.8, 1.9, 12.38], [0.0, 3.8, 13.53], [-1.9, 1.9, 13.53], [1.9, 3.8, 14.68], [-3.8, 1.9, 17.15], [0.0, 3.8, 18.3], [-1.9, 1.9, 18.3], [1.9, 3.8, 19.45], [-3.8, 1.9, 21.92], [0.0, 3.8, 23.07], [-1.9, 1.9, 23.07], [1.9, 3.8, 24.22], [0.0, 5.69, 26.82], [-0.0, 3.8, 27.98], [-1.9, 1.9, 27.98], [1.95, 3.75, 29.02], [-1.75, 6.2, 42.9], [-3.53, 6.7, 42.9], [-3.02, 4.93, 41.31], [-1.76, 6.2, 39.7], [-3.53, 6.7, 39.7], [-3.02, 4.93, 38.09], [-1.76, 6.2, 36.46], [-3.53, 6.7, 36.46], [-3.02, 4.93, 34.82], [-1.76, 6.21, 33.2], [-3.54, 6.7, 33.18], [-3.01, 4.92, 31.72], [-0.23, 0.88, 42.9], [-2.01, 1.38, 42.9], [2.29, 3.41, 41.31], [-0.24, 0.88, 39.7], [-2.01, 1.39, 39.7], [2.29, 3.41, 38.09], [-0.24, 0.88, 36.46], [-2.01, 1.39, 36.46], [2.29, 3.42, 34.85], [-0.23, 0.88, 33.19], [-2.01, 1.38, 33.21], [2.26, 3.44, 31.7], [-4.79, 5.44, 42.9], [1.02, 2.14, 42.9], [-6.06, 4.17, 41.31], [-4.79, 5.44, 39.7], [1.03, 2.14, 39.7], [-6.06, 4.17, 38.09], [-4.79, 5.44, 36.46], [1.03, 2.15, 36.46], [-6.06, 4.17, 34.85], [-4.8, 5.45, 33.18], [1.03, 2.13, 33.18], [-6.03, 4.15, 31.7], [-2.51, 3.16, 42.9], [-4.29, 3.66, 42.9], [0.01, 5.69, 41.31], [-2.51, 3.16, 39.7], [-4.29, 3.66, 39.7], [-3.78, 1.89, 38.09], [-2.52, 3.16, 36.46], [-4.29, 3.66, 36.46], [-3.78, 1.89, 34.85], [-2.52, 3.16, 33.2], [-4.29, 3.66, 33.2], [-3.78, 1.89, 31.75], [0.53, 3.92, 42.9], [-1.25, 4.42, 42.9], [-0.74, 2.65, 41.31], [0.52, 3.92, 39.7], [-1.25, 4.42, 39.7], [-0.74, 2.65, 38.09], [0.52, 3.92, 36.46], [-1.25, 4.42, 36.46], [-0.75, 2.66, 34.82], [0.53, 3.93, 33.2], [-1.25, 4.42, 33.2], [-0.76, 2.67, 31.73]], "largest_force_eV_per_A": 0.07}, "notes_on_the_results": {"warnings": ["r²SCAN all but closes SnO's gap, so its edges are less sure.", "The Fermi level has reached r²SCAN's own conduction band, whose carriers hold it back, so the barriers are less sure. The edges are read just behind the relaxed atoms.", "A negative barrier's size isn't reliable, since the edges were corrected after the charge had settled, and the k-mesh misses the band's extremum. It means that there is little or no barrier, and that the other is about the gap."]}, "run_times": ["structure search with the learned potential PET-MAD and D3 (120 atoms): 227 s on 16 vCPUs (AMD EPYC).", "r²SCAN+rVV10 potentials and edges of a bulk crystal in our DFT code (4 atoms): 7 s on 16 vCPUs (Intel Xeon).", "HSE06 band edges of a bulk crystal in our DFT code (4 atoms): 8 s on 16 vCPUs (AMD EPYC).", "r²SCAN+rVV10 relaxation of a slab in our DFT code, 5 runs (60 to 120 atoms): 60 to 353 s each on 16 vCPUs (AMD EPYC, Intel Xeon).", "r²SCAN+rVV10 single point of a slab in our DFT code, 5 runs (60 to 120 atoms): 33 to 242 s each on 16 vCPUs (AMD EPYC, Intel Xeon)."]}